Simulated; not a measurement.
{"formula": "Fr2RbAlCl6", "space_group": "Fm-3m", "property": "Bader charges", "method": {"name": "r²SCAN+rVV10, with Bader's analysis of the density", "program": "our DFT code", "known_error": "In our tests on over 100 crystals, our DFT code's and VASP's mean charges of an element differed by 0.01 e in the median, and by about 0.3 e at most, in perchlorates, where our DFT code's match a calculation with all the electrons."}, "notes": ["A Bader charge is not an oxidation state: in a salt it's usually smaller, and in an alloy it also counts how the atoms share the space.", "Our own script averages the atoms' charges, and gives any maximum of the density on a bond between two like atoms of a non-metal or metalloid to those atoms.", "The values leave out spin–orbit coupling.", "The remaining notes are on the crystal's structure and ground state.", "Nearly all the compounds of Fr from which the hull is built are copies of like elements' compounds, so a missing competing phase is likelier than usual.", "The gap of a halide in r²SCAN+rVV10 is typically 25 to 35% too narrow, by our tests."], "values": {"mean_charges_e": {"Fr": 0.89, "Rb": 0.85, "Al": 2.48, "Cl": -0.85}, "mean_basin_volumes_Å3": {"Fr": 44.0, "Rb": 25.1, "Al": 4.2, "Cl": 32.6}}, "structure": {"cell": {"a": 10.78}, "sites": [["Fr", "8c", 0.25, 0.25, 0.25], ["Rb", "4a", 0, 0, 0], ["Al", "4b", 0.5, 0.5, 0.5], ["Cl", "24e", 0.2839, 0, 0]], "relaxed_in": "r²SCAN+rVV10", "starting_structure": "a guess, made by putting other elements into another crystal's structure, with its cell estimated from like compounds, by learned potentials and a fit to DFT's volumes"}, "ground_state": {"method": "r²SCAN+rVV10", "program": "our DFT code", "energy_above_hull_meV_per_atom": 4, "magnetic_order": "none"}, "run_times": {"this_property": ["Our DFT code, r²SCAN+rVV10 single point with Bader charges (10 atoms, 5×5×5 k-mesh): 37 s on 4 vCPUs (Intel Xeon)."]}}